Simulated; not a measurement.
{"formula": "Y2Pt4In3Sn", "space_group": "P-4m2", "property": "plasma frequency and Fermi velocity", "method": {"name": "r²SCAN", "program": "The DFT code and BoltzTraP2 26.3.1", "known_error": "In our tests on 28 metals, its plasma frequencies missed the measured ones by 13% in the median and were mostly too high, most of all in the magnets Fe and FeSn, at 1.7 and 2.6 times the measured."}, "notes": ["BoltzTraP2 interpolated the bands from 243 irreducible k-points. The sums over the Fermi surface are at 300 K, without spin–orbit coupling. The plasma frequency is Drude's, unscreened. All electrons are taken to have one mean free path λ, which isn't calculated. Correlations that make electrons heavier are left out."], "caution": "The crystal's structure or ground state is in some doubt; see the notes after the results.", "structure": {"cell": {"a": 4.23, "c": 11.953}, "sites": [["Y", "2g", 0, 0.5, 0.2623], ["Pt", "1a", 0, 0, 0], ["Pt", "1b", 0.5, 0.5, 0], ["Pt", "2g", 0, 0.5, 0.6474], ["In", "1c", 0.5, 0.5, 0.5], ["In", "2g", 0, 0.5, 0.8646], ["Sn", "1d", 0, 0, 0.5]], "relaxed_in": "r²SCAN", "starting_structure": "a guess, made by putting other elements into a known structure and scaling its cell"}, "values": {"plasma_frequency_eV": 4.02, "rms_fermi_velocity_1e5_m_per_s": 6.36, "resistivity_times_mean_free_path_1e-16_ohm_m2": 19.9, "lowest_plasma_frequency_eV": 2.57, "highest_plasma_frequency_eV": 4.57, "resistivity_times_mean_free_path_along_best_axis_1e-16_ohm_m2": 15.2, "resistivity_times_mean_free_path_along_worst_axis_1e-16_ohm_m2": 52.5}, "ground_state": {"method": "r²SCAN", "program": "dft", "energy_above_hull_meV_per_atom": 176, "magnetic_order": "none"}, "notes_on_the_results": {"notes": ["The plasma frequency is 4.57 eV in the ab plane and 2.57 along c, with a root mean square of 4.02. On their own k-mesh, these sums have 0.33 states per eV and atom at the Fermi level.", "The resistivity times λ is 15.2 × 10⁻¹⁶ Ω m² in the ab plane and 52.5 along c, with a harmonic mean of 19.9.", "The remaining notes are on the crystal's structure and ground state.", "The crystal's relaxation moved far from the starting structure."]}, "run_times": {"this_property": ["r²SCAN single point with band energies (10 atoms, 196 k-points, bands at 50 k-points): 23 s on 4 vCPUs (AMD EPYC).", "r²SCAN single point with band energies, 4 runs (10 atoms, 196 k-points): from 19 s (bands at 243 k-points) to 28 s (bands at 320 k-points) on 16 vCPUs, summing to 95 s.", "BoltzTraP2, band interpolation and Boltzmann transport, 3 runs (10 atoms, 10 bands): from 5 s (50 irreducible k-points) to 7 s (105 irreducible k-points) on 4 vCPUs (AMD EPYC), summing to 18 s.", "Together these used 28 vCPU-minutes."]}}